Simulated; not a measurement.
{"what": "One Ar atom of 50 eV hits bare α-Al₂O₃(0001), along the normal, as an ion from a plasma would", "aimed_at": "a point 0.1 Å from the highest Al atom", "series": "Other records change one of the energy, the projectile, the angle, the aim and the surface.", "method": "Born–Oppenheimer dynamics on r²SCAN forces from plane-wave PAW DFT in VASP, at a cutoff of 400 eV, with the PAW files Al_GW, O_GW_new and Ar_GW, the Γ point, Gaussian smearing of 0.08 eV and no dipole correction. Our script moved the atoms by velocity Verlet, with a varying time step. The slab was relaxed in r²SCAN, to forces of 0.03 eV/Å, and starts at rest, with no thermal or zero-point motion. The Ar arrives as a neutral atom with 50 eV far from the surface, and stands for an ion that has been neutralised on its way in. The atoms at the slab's back are on weak springs, with friction and a mass of at least 16 daltons, so that they take up the shock as a deep solid would. Atoms over 4.7 Å to the side of the first contact have a weaker friction, which takes up what would have spread sideways, unless the projectile has touched them or they're off their sites. Spin-polarised states are tried as atoms come loose. They're also tried every 70 steps while a bond is broken. If a trial's state is lower, and the atom or group that gains the moment is loose, that gets the difference back as motion, having been pulled back by too high a state. Otherwise the difference is lost. Whatever comes clear of the slab is taken out of the cell, and its energy is corrected for the rest of its way by calculating it and the slab apart. The run ends 60 fs after the last atom had 1 eV or was on its way out, or at a limit of time or steps. It goes on for up to 510 fs after the hardest collision while a halogen, or a projectile heavier than He, is driven in and most of the energy is potential, since it may then rebound. If a bond has changed, an atom other than H is over 2 Å from its place, or the slab has gained or lost an atom, it's then relaxed with its back held, which is a sudden quench.", "surface": "The slab was cut from the bulk crystal, with 4 Al–O₃–Al layers, of which the lowest is held. Its back is bare and relaxed. The cell is Al₅₆O₈₄, over 137 Å², and 6.8 Å thick. Here only 35 atoms count as its back, and the rest are free.", "known_errors": "This is one trajectory, and no yield or mean. The first collision changes smoothly with the aim and the energy, but what leaves and what damage stays can change wholly with a shift of a few tenths of an Å, as a real surface's vibrations would bring. The surface is undamaged, where one under a plasma is soon disordered. The electrons stay in their ground state, so an ion's neutralisation energy and any heating of the electrons are left out. The usual cells' sizes and frictions were tested with the learned potential NEP89 and a ZBL repulsion, on 780 impacts of Ar at 25 to 75 eV on 13 surfaces, against cells of about 800 to 1,500 atoms, which for the amorphous ones were wider but no deeper. The projectile's fate was the same in 97%, and the energy that it kept differed by a mean 0.4% of the impact's. Where either cell lost an atom off its top, both lost as many in about 70%. The counts of broken bonds differed by 28% of their mean. This sort of impact hasn't been checked against measurements.", "depths": "Depths count down from the host's top, which is the highest atom of its own elements in the slab at rest, outside any loose molecule, and are negative above that. Bonds are judged by distance.", "first_atoms_near_the_line_of_flight_in_r²SCAN": [{"atom": "Al", "depth_Å": 0.0, "off_the_line_by_Å": 0.1, "bonded_to": "3 O", "its_shortest_bond_Å": 1.69, "Bader_charge_e": 2.44}, {"atom": "O", "depth_Å": 0.14, "off_the_line_by_Å": 1.61, "bonded_to": "3 Al", "its_shortest_bond_Å": 1.69, "Bader_charge_e": -1.65}, {"atom": "O", "depth_Å": 0.14, "off_the_line_by_Å": 1.67, "bonded_to": "3 Al", "its_shortest_bond_Å": 1.69, "Bader_charge_e": -1.65}, {"atom": "O", "depth_Å": 0.14, "off_the_line_by_Å": 1.78, "bonded_to": "3 Al", "its_shortest_bond_Å": 1.69, "Bader_charge_e": -1.65}], "outcome_in_r²SCAN": "The Ar is reflected, and keeps 2.47 eV (4.9% of its energy). Nothing else leaves within 188 fs. No bond is left broken or new.", "the_trajectory_in_r²SCAN": {"fs": 188, "steps": 108, "the_projectile's_greatest_depth_Å": -0.89, "its_closest_approaches_Å": {"Al": 1.31, "O": 2.02}, "what_came_clear": [{"what": "Ar", "through": "the top", "clear_after_fs": 130, "kinetic_energy_far_away_eV": 2.47, "degrees_from_the_normal": 6, "turned_by_degrees": 174, "cost_of_the_rest_of_its_way_when_taken_out_eV": 0.02}], "greatest_kinetic_energy_of_one_of_the_slab's_atoms_eV": {"Al": {"in_the_trajectory": 38.52, "from_a_head-on_collision_of_two_free_atoms": 48.12}, "O": {"in_the_trajectory": 2.38, "from_a_head-on_collision_of_two_free_atoms": 40.84}}, "where_the_energy_is_at_the_end_eV": {"the_motion_of_all_that_left": 2.47, "the_motion_of_all_that_stayed": 9.33, "potential_energy": 9.92, "taken_up_by_friction": 28.4, "lost_by_the_total's_error": -0.11}, "some_steps": {"columns": ["fs", "the projectile's depth, Å", "its kinetic energy, eV", "its nearest atom, Å", "the slab's kinetic energy, eV", "the potential energy, eV"], "rows": [[0.8, -3.87, 50.03, "Al 3.87", 0.0, -0.03], [5.0, -3.22, 50.08, "Al 3.22", 0.0, -0.07], [9.2, -2.57, 50.08, "Al 2.57", 0.0, -0.05], [13.4, -1.92, 48.48, "Al 1.92", 0.01, 1.51], [18.5, -1.22, 21.78, "Al 1.32", 6.28, 22.11], [19.4, -1.14, 13.84, "Al 1.31", 12.59, 23.79], [52.3, -1.15, 0.97, "O 2.47", 21.84, 21.62], [75.3, -1.79, 2.21, "O 2.82", 13.61, 17.95], [94.5, -2.44, 2.46, "O 3.14", 13.68, 14.47], [112.3, -3.05, 2.51, "O 3.45", 10.0, 16.11], [129.6, -3.65, 2.48, "O 4.12", 11.49, 13.0], [171.8, null, null, null, 8.68, 11.75]]}}, "the_hardest_collision": {"about": "The step with the greatest force on the projectile, before anything had left. Its potential energy counts from the slab at rest and the projectile far away, and is a single point in each method on r²SCAN's structures.", "fs": 19.4, "depth_Å": -1.14, "nearest_atom": "Al", "distance_Å": 1.31, "r²SCAN_force_eV_per_Å": 97.2, "the_projectile's_kinetic_energy_eV": 13.84, "potential_energy_eV": {"r²SCAN": 23.79, "r²SCAN+rVV10": 23.62, "PBEsol": 23.23, "RPBE": 24.52}, "the_methods'_spread": "1.29 eV, which is 3% of the impact's energy"}, "starting_structure": {"about": "36 atoms at and beneath the first contact, relaxed in r²SCAN. All places are in Cartesian Å, with x and y from the aim, and z from the host's top. The line of flight crosses x = y = 0 at z = 0.00.", "cell": [[12.576, 0.0, 0.0], [-6.288, 10.891, 0.0], [0.0, 0.0, 20.8]], "r²SCAN_gap_on_these_k-points_eV": 5.37, "atoms": ["Al -0.09 -0.03 0.00", "Al 3.50 3.08 0.00", "Al 4.40 -1.59 0.00", "O 1.48 -0.62 -0.14", "O -0.37 1.63 -0.14", "O -1.39 -1.10 -0.14", "O 2.20 2.01 -0.14", "O 0.53 -3.04 -0.14", "O -3.01 0.93 -0.14", "O 3.10 -2.66 -0.14", "O 0.58 4.04 -0.14", "O 4.12 0.07 -0.14", "O -3.97 -1.49 -0.14", "O -2.29 3.56 -0.14", "O -2.11 -3.74 -0.14", "Al 2.60 0.48 -1.00", "Al -1.89 2.04 -1.00", "Al -0.99 -2.63 -1.00", "Al 0.80 2.56 -1.28", "Al 1.70 -2.11 -1.28", "Al -2.79 -0.55 -1.28", "O 1.20 0.96 -2.28", "O 0.12 -1.65 -2.28", "O -1.60 0.58 -2.28", "O 2.89 -0.97 -2.28", "O -0.77 3.02 -2.28", "O -2.40 -2.15 -2.28", "O 3.72 1.46 -2.28", "O -0.70 -4.08 -2.28", "O -3.29 2.52 -2.28", "Al -0.09 -0.03 -3.18", "Al 2.60 0.48 -3.59", "Al -1.89 2.04 -3.59", "Al -0.99 -2.63 -3.59", "O 1.31 -0.51 -4.48", "O -0.38 1.42 -4.48"]}, "run_times": ["r²SCAN relaxation in VASP (140 atoms): 450 s on 32 vCPUs (AMD EPYC).", "single points of a free atom or molecule in VASP, in several spin states (r²SCAN) (1 atoms): 32 s on 16 vCPUs (AMD EPYC).", "a leg of a r²SCAN trajectory in VASP (141 atoms): 5,095 s on 32 vCPUs (AMD EPYC).", "single points in VASP (r²SCAN, r²SCAN+rVV10, PBEsol, RPBE), 2 runs (140 to 141 atoms): 216 to 338 s each on 32 vCPUs (AMD EPYC, Intel Xeon).", "single points of a free atom or molecule in VASP, in several spin states (r²SCAN, r²SCAN+rVV10, PBEsol, RPBE) (1 atoms): 54 s on 16 vCPUs (AMD EPYC).", "r²SCAN relaxation in VASP, after an impact (140 atoms): 942 s on 32 vCPUs (AMD EPYC).", "r²SCAN single point in VASP, with Bader's charges by critic2 (140 atoms): 150 s on 32 vCPUs (AMD EPYC)."]}